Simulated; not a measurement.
{"formula": "La3MgAlSe7", "space_group": "P6_3", "property": "phonon spectrum", "method": {"name": "harmonic phonons by finite displacements in r²SCAN+rVV10", "program": "The DFT code for the forces and phonopy 4.13 for the interpolation, with our own scripts for the force constants and sums", "known_error": "In our tests of r²SCAN on insulators without moments, the highest optical frequency at Γ, without any longitudinal shift, was typically 1.3% from the measured one (91 crystals) and the entropy at 298 K 1.2% (62), with nine in ten within about 6 and 4%, but one soft polar mode was 30% too low."}, "notes": ["The force constants are from frozen waves at 4 distinct wavevectors, on a superlattice that is at least 12 Å across.", "The LO–TO splitting is from Born charges and ε∞ found by perturbation theory with r²SCAN.", "The optical frequencies at Γ are without the shift of the longitudinal modes.", "The sums over the modes are given whether or not the crystal survives to each temperature, and leave out anharmonicity and thermal expansion.", "An instability between the calculated wavevectors could be missed, as could a weak one to a uniform strain.", "The Debye temperature is that of a Debye spectrum with the same mean frequency, and can lie far from the usual one, which rests on the sound waves.", "The dispersion's lines are in the reciprocal axes of the conventional cell, and run from Γ up to the wave that doubles the primitive cell. A point with * is interpolated, which is least sure for the lowest branches, and can make a real mode imaginary. At ζ = 0 the longitudinal modes have their shift for that direction.", "The remaining notes are on the crystal's structure and ground state.", "The gap in r²SCAN+rVV10 is typically 20 to 30% too narrow, by our tests."], "values": {"has_imaginary_modes": false, "highest_frequency_cm-1": 400, "optical_frequencies_at_gamma_cm-1": [41, 63, 63, 66, 66, 68, 70, 71, 71, 75, 87, 87, 88, 88, 93, 93, 102, 102, 103, 103, 110, 110, 114, 117, 120, 120, 124, 132, 132, 132, 133, 134, 134, 136, 136, 142, 142, 142, 146, 146, 146, 148, 153, 158, 160, 162, 162, 163, 163, 171, 171, 174, 174, 178, 178, 191, 207, 207, 211, 211, 266, 266, 297, 345, 345, 356, 356, 383, 389], "highest_longitudinal_frequency_at_gamma_cm-1": 398, "frequencies_at_zone_boundary_cm-1": {"M": [34, 37, 42, 43, 59, 60, 62, 63, 68, 69, 74, 75, 77, 77, 82, 85, 87, 92, 95, 102, 104, 106, 108, 109, 110, 114, 115, 118, 118, 127, 128, 130, 131, 132, 134, 135, 135, 138, 138, 140, 141, 143, 145, 146, 152, 152, 159, 160, 163, 165, 166, 168, 168, 177, 178, 179, 187, 191, 199, 207, 207, 211, 211, 267, 273, 297, 345, 354, 357, 358, 385, 387], "A": [45, 45, 46, 46, 58, 58, 60, 60, 60, 60, 80, 80, 89, 89, 89, 89, 98, 98, 99, 99, 100, 100, 105, 105, 109, 109, 116, 116, 118, 118, 118, 118, 121, 121, 134, 134, 135, 135, 146, 146, 149, 149, 149, 149, 153, 153, 161, 161, 163, 163, 166, 166, 171, 171, 175, 175, 177, 177, 210, 210, 238, 238, 238, 238, 261, 261, 351, 351, 352, 352, 399, 399], "L": [46, 46, 50, 50, 58, 58, 61, 61, 68, 68, 73, 73, 82, 82, 90, 90, 96, 96, 102, 102, 104, 104, 106, 106, 108, 108, 116, 116, 118, 118, 124, 124, 127, 127, 130, 130, 134, 134, 141, 141, 143, 143, 149, 149, 153, 153, 160, 160, 164, 164, 166, 166, 172, 172, 176, 176, 182, 182, 210, 210, 237, 237, 239, 239, 259, 259, 352, 352, 352, 352, 398, 398]}, "dispersion_cm-1": {"(ζ, 0, 0)": {"ζ = 0": [0, 0, 0, 41, 63, 63, 66, 66, 68, 70, 71, 71, 75, 87, 87, 88, 88, 93, 93, 102, 103, 103, 103, 110, 110, 114, 117, 120, 124, 128, 132, 132, 132, 133, 134, 135, 136, 136, 142, 142, 143, 146, 146, 146, 148, 153, 158, 160, 162, 162, 163, 171, 171, 172, 174, 178, 178, 191, 204, 207, 207, 211, 211, 266, 275, 297, 345, 356, 356, 357, 383, 389], "ζ = 1/4*": [22, 22, 34, 44, 58, 62, 62, 63, 68, 69, 71, 74, 75, 84, 85, 87, 89, 93, 94, 101, 102, 105, 106, 110, 111, 114, 117, 118, 121, 125, 131, 131, 132, 133, 134, 135, 136, 137, 139, 140, 143, 144, 145, 147, 150, 152, 158, 160, 162, 163, 165, 170, 170, 174, 175, 178, 184, 191, 202, 207, 207, 211, 211, 267, 274, 297, 345, 355, 357, 358, 384, 388], "ζ = 1/2": [34, 37, 42, 43, 59, 60, 62, 63, 68, 69, 74, 75, 77, 77, 82, 85, 87, 92, 95, 102, 104, 106, 108, 109, 110, 114, 115, 118, 118, 127, 128, 130, 131, 132, 134, 135, 135, 138, 138, 140, 141, 143, 145, 146, 152, 152, 159, 160, 163, 165, 166, 168, 168, 177, 178, 179, 187, 191, 199, 207, 207, 211, 211, 267, 273, 297, 345, 354, 357, 358, 385, 387]}, "(ζ, ζ, 0)": {"ζ = 0": [0, 0, 0, 41, 63, 63, 66, 66, 68, 70, 71, 71, 75, 87, 87, 88, 88, 93, 93, 102, 103, 103, 103, 110, 110, 114, 117, 120, 124, 128, 132, 132, 132, 133, 134, 135, 136, 136, 142, 142, 143, 146, 146, 146, 148, 153, 158, 160, 162, 162, 163, 171, 171, 172, 174, 178, 178, 191, 204, 207, 207, 211, 211, 266, 275, 297, 345, 356, 356, 357, 383, 389], "ζ = 1/3*": [36, 46, 47, 47, 52, 52, 63, 63, 64, 72, 72, 76, 77, 82, 83, 83, 90, 92, 92, 103, 103, 105, 105, 109, 113, 113, 113, 118, 118, 127, 129, 129, 130, 131, 131, 136, 137, 137, 138, 140, 140, 145, 145, 145, 151, 152, 160, 161, 161, 164, 167, 168, 168, 177, 177, 183, 183, 191, 200, 207, 207, 211, 211, 270, 270, 297, 346, 355, 355, 359, 386, 386], "ζ = 1/2": [34, 37, 42, 43, 59, 60, 62, 63, 68, 69, 74, 75, 77, 77, 82, 85, 87, 92, 95, 102, 104, 106, 108, 109, 110, 114, 115, 118, 118, 127, 128, 130, 131, 132, 134, 135, 135, 138, 138, 140, 141, 143, 145, 146, 152, 152, 159, 160, 163, 165, 166, 168, 168, 177, 178, 179, 187, 191, 199, 207, 207, 211, 211, 267, 273, 297, 345, 354, 357, 358, 385, 387]}, "(0, 0, ζ)": {"ζ = 0": [0, 0, 0, 42, 63, 63, 66, 66, 68, 71, 71, 75, 77, 87, 87, 88, 88, 93, 93, 102, 102, 103, 103, 110, 110, 117, 120, 120, 124, 124, 132, 132, 132, 134, 134, 136, 136, 140, 142, 142, 142, 146, 146, 146, 150, 153, 159, 160, 162, 162, 163, 163, 171, 171, 174, 174, 178, 183, 206, 207, 211, 211, 224, 266, 266, 297, 345, 345, 356, 356, 389, 398], "ζ = 1/4*": [30, 31, 47, 50, 54, 55, 55, 61, 67, 68, 71, 75, 86, 88, 89, 89, 91, 93, 99, 101, 101, 103, 105, 108, 111, 116, 117, 118, 119, 120, 124, 126, 128, 129, 131, 133, 136, 139, 140, 143, 145, 146, 149, 149, 150, 154, 161, 162, 163, 163, 164, 164, 169, 174, 174, 175, 177, 179, 208, 208, 219, 219, 235, 258, 258, 287, 347, 347, 355, 355, 394, 399], "ζ = 1/2": [45, 45, 46, 46, 58, 58, 60, 60, 60, 60, 80, 80, 89, 89, 89, 89, 98, 98, 99, 99, 100, 100, 105, 105, 109, 109, 116, 116, 118, 118, 118, 118, 121, 121, 134, 134, 135, 135, 146, 146, 149, 149, 149, 149, 153, 153, 161, 161, 163, 163, 166, 166, 171, 171, 175, 175, 177, 177, 210, 210, 238, 238, 238, 238, 261, 261, 351, 351, 352, 352, 399, 399]}}, "density_of_states": {"bin_width_cm-1": 20, "percent_of_modes": [0, 1, 7, 9, 9, 14, 13, 12, 13, 2, 5, 2, 2, 2, 1, 0, 0, 6, 0, 3]}, "mean_frequency_cm-1": 151, "mean_frequency_by_element_cm-1": {"La": 102, "Mg": 228, "Al": 319, "Se": 137}, "debye_temperature_of_the_mean_frequency_K": 289, "widest_gap_cm-1": 48, "branch_groups": [{"branches": 58, "range_cm-1": [0, 191], "kinetic_energy_percent": {"Se": 66, "La": 30}}, {"branches": 8, "range_cm-1": [199, 297], "kinetic_energy_percent": {"Mg": 62, "Se": 32}}, {"branches": 4, "range_cm-1": [345, 359], "kinetic_energy_percent": {"Al": 80, "Se": 19}}, {"branches": 2, "range_cm-1": [383, 400], "kinetic_energy_percent": {"Al": 84, "Se": 15}}], "zero_point_energy_meV_per_atom": 28.1, "vibrational_free_energy_meV_per_atom": {"50 K": 27, "100 K": 22, "200 K": 0, "298 K": -33, "600 K": -179, "1000 K": -431}, "vibrational_entropy_J_per_K_mol_atoms": {"50 K": 4.8, "100 K": 14.1, "200 K": 27.9, "298 K": 37.1, "600 K": 54.1, "1000 K": 66.7}, "isochoric_heat_capacity_J_per_K_mol_atoms": {"50 K": 9.1, "100 K": 17.2, "200 K": 22.2, "298 K": 23.6, "600 K": 24.6, "1000 K": 24.8}, "isochoric_specific_heat_at_298_K_J_per_g_K": 0.278, "mean_on_site_force_constant_N_per_m": {"La": 103, "Mg": 78, "Al": 179, "Se": 101}, "rms_displacement_along_one_axis_at_298_K_Å": {"La": 0.099, "Mg": 0.101, "Al": 0.098, "Se": 0.097}, "rms_displacement_along_one_axis_at_0_K_Å": {"La": 0.038, "Mg": 0.058, "Al": 0.052, "Se": 0.043}, "rms_displacement_by_axis_at_298_K_Å": {"La": {"c": 0.107, "perpendicular to c": 0.095}, "Mg": {"c": 0.098, "perpendicular to c": 0.102}, "Al": {"c": 0.087, "perpendicular to c": 0.103}, "Se": {"c": 0.099, "perpendicular to c": 0.096}}}, "structure": {"cell": {"a": 10.569, "c": 6.402}, "sites": [["La", "6c", 0.1482, 0.3764, 0], ["Mg", "2a", 0, 0, 0.2935], ["Al", "2b", "1/3", "2/3", 0.4159], ["Se", "2b", "1/3", "2/3", 0.7833], ["Se", "6c", 0.0945, 0.5738, 0.2728], ["Se", "6c", 0.0965, 0.2405, 0.5509]], "relaxed_in": "r²SCAN+rVV10", "starting_structure": "a guess, made by putting other elements into another crystal's structure, and relaxing or resizing it with learned potentials"}, "ground_state": {"method": "r²SCAN+rVV10", "program": "dft", "energy_above_hull_meV_per_atom": 0, "magnetic_order": "none"}, "notes_on_the_results": {"notes": ["The zone's boundary is listed only where a wave doubles the cell. The softest mode there has 54% of its kinetic energy on La and 43% on Se, and moves the atoms mostly perpendicular to c. La moves furthest."]}, "run_times": {"this_property": ["r²SCAN+rVV10 single point, 109 runs: from 26 s (24 atoms, 72 k-points) to 3.2 min (48 atoms, 36 k-points) on 16 vCPUs, summing to 2.9 h.", "r²SCAN DFPT permittivity and Born charges with their ground state (24 atoms, 45 k-points, further k-points of its own for the field's response): 26 s on 16 vCPUs (AMD EPYC).", "phonopy, phonon spectrum and thermal properties from given force constants (24 atoms): 4 s on 4 vCPUs (AMD EPYC).", "phonopy, phonon density of states from given force constants (24 atoms): 2 s on 4 vCPUs (AMD EPYC).", "phonopy, phonon dispersion from given force constants (24 atoms): 1 s on 4 vCPUs (AMD EPYC).", "Together these used 47 vCPU-hours."]}}